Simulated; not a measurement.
{"formula": "MgWRh6", "space_group": "P4/mmm", "property": "orbital make-up of the electronic states", "method": {"name": "r²SCAN, with Löwdin's projections of the states", "program": "our DFT code", "known_error": "In our tests on 61 crystals, our DFT code and VASP agreed within 0.05 eV on a centre and 1 point on a share nine times in ten, but another choice of orbitals often changes a share by 10 to 60% of itself, and typically moves a centre by 0.1 eV, or by 0.3 for an early metal's d and 0.7 for a metal's p."}, "notes": ["Our DFT code projects the states on free atoms' orbitals, made orthogonal by Löwdin's method, and our own script averages over energy, so counts and shares are approximate.", "A shell's centre is the mean energy of the middle 80% of its filled states, over all its element's atoms, and its marks are the means around their 10% and 90% points. Its count includes its share of the bonds, so a formally empty shell has one too.", "Energies are from the Fermi level, and states are counted down to −12 eV, or −17 for W 5d. A shell may have gaps between its marks, so its centre is a mean and needn't be a level. Weight in a distant band can pull a mark far out, and the centre too.", "Densities of states are of both spins, and are converged to about 5%, except beside narrow peaks and in dips. Those at the Fermi level are averaged over about 0.1 eV, so beside a steep edge they take in its tail.", "The rest of the states lies in shells that aren't named, such as most elements' outer s, or in no orbital, as between the atoms. Most metals' empty p shells aren't projected on, so their neighbours' counts and shares take in part of that weight.", "These states are calculated without spin–orbit coupling, which would split W 5d."], "structure": {"cell": {"a": 5.442, "c": 3.813}, "sites": [["Mg", "1a", 0, 0, 0], ["W", "1c", 0.5, 0.5, 0], ["Rh", "2f", 0, 0.5, 0], ["Rh", "4k", 0.2561, 0.2561, 0.5]], "relaxed_in": "r²SCAN", "starting_structure": "a guess, made by putting other elements into another crystal's structure, and relaxing or resizing it with learned potentials"}, "values": {"filled_shells": {"W 5d": {"electrons_per_atom": 4.7, "centre_eV": -3.37, "lower_mark_eV": -5.4, "upper_mark_eV": -0.7}, "Rh 4d": {"electrons_per_atom": 8.3, "centre_eV": -2.81, "lower_mark_eV": -5.1, "upper_mark_eV": -0.7}}, "states_at_the_fermi_level_per_eV_per_atom": 0.81, "mean_states_per_eV_per_atom_in_ranges_from_the_fermi_level": {"−1.5 to 0 eV": 1.26, "−0.3 to 0 eV": 0.97, "0 to 0.3 eV": 0.64, "0 to 1.5 eV": 0.55}, "shares_at_the_fermi_level_percent": {"Rh 4d": 74, "W 5d": 10, "the rest": 16}, "states_at_the_fermi_level_per_eV_per_atom_of_its_element": {"W 5d": 0.63, "Rh 4d": 0.8}}, "ground_state": {"method": "r²SCAN", "program": "our DFT code", "energy_above_hull_meV_per_atom": 0, "magnetic_order": "none"}, "notes_on_the_results": {"notes": ["Within 1.5 eV of the Fermi level the density of states, per eV and atom and averaged over about 0.1 eV, is highest (1.78) at −1.00 eV. Within 1.5 eV of the Fermi level it is lowest (0.31) at +1.35 eV."]}, "run_times": {"this_property": ["Our DFT code, r²SCAN single point with density of states (8 atoms, 441 k-points, 2,448-point k-mesh for the density of states): 43 s on 4 vCPUs (AMD EPYC)."]}}